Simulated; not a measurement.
{"reaction": "BCl3 + (CH3)2NNH2 → BCl2NHN(CH3)2 + HCl", "what": "Protolysis in the gas: the CH3N(CH3)NH of (CH3)2NNH2 takes the place of Cl on B, and that leaves with its H.", "about": "One reaction of two uncharged molecules in the gas. The first is a precursor for atomic layer or chemical vapour deposition, a fragment of one or the product of its earlier exchanges, and the other a co-reactant, etchant, by-product or radical that it may meet. Such reactions run where doses overlap, and are only analogues of those on a surface. The reaction was listed by rule, so the same pair may react faster in another way, and its molecules may never have been made. Each is taken as a monomer, though some, such as BH3 and many of Al's, dimerise. Formulas show which atoms are joined, and no multiple bonds.", "method": {"program": "PySCF 2.15.1, in Gaussian basis sets with density fitting. Elements beyond Kr have scalar-relativistic core potentials, and lighter ones no relativity.", "search": "The learned potential OrbMol-v2 searched each molecule's shapes, conformers and spins. It sought the path from random guesses with the bonds half made, and by drawing the free molecules together, and followed each saddle down on both sides. Isomers of one complex are taken to interconvert freely.", "structures": "The lowest few forms of each molecule and the lowest path's saddles were relaxed in ωB97X-D3(BJ), in def2-TZVP with def2-SVP on C and H. So were that path's intermediates, and the reactants' complex and the deepest one where the potential binds them by over 34 kJ/mol, in one whole spin. That functional also gave the harmonic vibrations (by finite differences), the dipoles, the Mayer bond orders and the Hirshfeld charges, whose free atoms are spherical, spin-restricted Hartree–Fock ones.", "energies": "Single points on those structures in def2-TZVPD, with no counterpoise correction. ωB97M-V is the main method, and each molecule has the spin that is lowest in it. Open shells are unrestricted, and so is a singlet saddle, pair's complex or molecule with a partly filled d shell, where ωB97X-D3(BJ) finds that lower. Those states were tested for stability only in that functional, from which the others start. The d⁰ molecules of Cr, Ru and Os were tested too, unless a doubt says otherwise, but are taken as open shells only where all four functionals prefer that by 8 kJ/mol or more, since exact exchange favours it. Other singlet molecules are restricted and untested. r²SCAN has no exact exchange, and usually puts barriers too low. Spin–orbit coupling is left out, but for the levels of free O, OH and halogen atoms, which are from separate first-order PBE0 runs in our DFT code.", "CCSD(T)": "On restricted Hartree–Fock orbitals with a frozen core, in def2-TZVPP, plus MP2's change on going to def2-QZVPP. It isn't extrapolated to a complete basis. Transition metals' outer s and p shells, and the d shells of Ga to Br and In to I, are correlated in these valence bases with no counterpoise correction, which overbinds their saddles and complexes (by up to 26 kJ/mol, or 39%, in a few tests in MP2).", "thermal_terms": "Ideal gases at 1 bar, of rigid rotors with unscaled harmonic vibrations, each in one conformer. The entropy of modes under about 100 cm⁻¹ is damped by Grimme's formula. All the methods share these terms.", "rates": "Transition-state theory from the free reactants over each saddle, with Eckart's tunnelling. That is in series with their meeting, as hard spheres 5 Å across, and with the products' parting, by detailed balance with such a meeting (or for a single product, with its falling apart at kT/h). They're forward rates, in the limit of high pressure, with any complex in a steady state. An error of 10 kJ/mol changes one eightfold at 300 °C. The shared entropies' error can be tenfold too, and isn't in the spread."}, "known_errors": ["Against measurements on small molecules, ωB97M-V missed three of our five marks. Its reaction enthalpies are off by 7 kJ/mol on average (8%) in 27 cases with no transition metal, which passed, and by 20 (24%) in 14 with one, which missed. Its 16 rates of abstraction are off threefold on average, which passed. Its 12 other rates are off twentyfold, and their changes between like cases by 106%, which missed. The worst are its only two of transition metals: Ti(NMe2)4 with NH3 is ten million times too slow, for no known reason, and Fe(CO)4 with H2, which changes spin, 20,000 times too fast. Its 20 activation energies are off by 7 kJ/mol (42%), which missed. In that order CCSD(T), which lacks that Ti case, is off by 6%, 16%, elevenfold, eightfold and 21%. Four more cases have no calculated rate. Nearly all the rates are of silanes and germanes, and none is of Mo, W, Ru, Rh or Ir, nor of an exchange between centres, a silylation, an addition to an oxo or a transfer of O.", "In 47 random cases with a rate, most of them small, a separate search from other random starts gave one over ten times higher in 1 (2%), by 300,000 times, and over ten times lower in 2.", "DFT refines only the potential's lowest saddle for a stage, unless that fails. "], "molecules": {"BCl3": {"spin": "singlet", "reacting_bonds": ["B–Cl 1.74 Å, order 1.33"], "charges_e": ["B +0.16"], "dipole_D": 0.0, "symmetry_number": 6}, "(CH3)2NNH2": {"spin": "singlet", "reacting_bonds": ["H–N 1.01 Å, order 0.99"], "dipole_D": 1.7, "symmetry_number": 1}, "BCl2NHN(CH3)2": {"spin": "singlet", "reacting_bonds": ["B–N 1.39 Å, order 1.45"], "charges_e": ["B +0.16"], "dipole_D": 3.67, "symmetry_number": 1}, "HCl": {"spin": "singlet", "reacting_bonds": ["H–Cl 1.28 Å, order 0.99"], "dipole_D": 1.26, "symmetry_number": 1}}, "reaction_enthalpy_at_298_K_kJ_mol": {"ωB97M-V": -58.3, "PW6B95-D3(BJ)": -56.2, "PBE0-D3(BJ)": -56.3, "r²SCAN-D4": -54.3, "CCSD(T)": -58.6, "range": "4.3 kJ/mol, 8% of their mean size", "signs": "agree"}, "of_which_zero_point_kJ_mol": -9.3, "reaction_entropy_at_298_K_J_mol_K": -20.9, "ωB97M-V_reaction_free_energy_at_1_bar_kJ_mol": {"100 °C": -50.0, "200 °C": -47.3, "300 °C": -44.6, "400 °C": -41.9}, "paths": [{"whole_spin": "singlet", "tries": 176, "path": "The lowest found. A lower one may exist.", "stages": [{"saddle_between": "the reactants' complex and the products' complex, by descents on the potential, whose saddle is like this one", "imaginary_mode_cm-1": "769i", "enthalpy_over_the_free_reactants_at_298_K_kJ_mol": {"ωB97M-V": 9.3, "PW6B95-D3(BJ)": 14.2, "PBE0-D3(BJ)": -0.2, "r²SCAN-D4": -2.5, "CCSD(T)": 13.3, "range": "16.7 kJ/mol, of values near zero", "signs": "differ"}, "of_which_zero_point_kJ_mol": -5.3, "entropy_at_298_K_J_mol_K": -167.2, "parting": ["B–Cl 2.65 Å, order 0.34", "H–N 1.19 Å, order 0.50"], "forming": ["B–N 1.52 Å, order 1.00; summed over that group's 2 donor atoms, 1.02", "H–Cl 1.64 Å, order 0.50"], "charge_on_the_first_reactants_atoms_e": -0.3, "structure_Å": "Cl 0.00 0.00 0.00; B 1.50 -0.79 -0.40; Cl 1.61 -2.02 -1.62; Cl 2.94 1.20 -1.39; C 4.83 -1.08 1.24; H 5.17 -0.29 0.56; H 5.59 -1.87 1.27; H 4.71 -0.66 2.26; N 3.59 -1.65 0.73; C 3.07 -2.73 1.56; H 2.84 -2.40 2.59; H 2.16 -3.15 1.10; H 3.83 -3.53 1.61; N 2.61 -0.63 0.62; H 3.04 0.28 -0.04; H 2.27 -0.28 1.52"}], "lowest_complexes_found": [{"what": "the reactants' complex", "enthalpy_over_the_free_reactants_at_298_K_kJ_mol": {"ωB97M-V": -119.6, "PW6B95-D3(BJ)": -109.0, "PBE0-D3(BJ)": -116.2, "r²SCAN-D4": -111.8, "range": "10.6 kJ/mol, 9% of their mean size", "signs": "agree"}, "entropy_at_298_K_J_mol_K": -182.1, "parting": ["B–Cl 1.84 Å, order 1.10", "H–N 1.02 Å, order 0.96"], "forming": ["B–N 1.66 Å, order 0.77; summed over that group's 2 donor atoms, 0.79", "H–Cl 2.43 Å, order 0.06"], "charge_on_the_first_reactants_atoms_e": -0.37}]}], "rates": {"°C": [100, 200, 300, 400], "log10_rate_constant_cm3_per_molecule_and_s": {"ωB97M-V": [-16.4, -16.1, -15.8, -15.6], "PW6B95-D3(BJ)": [-17.1, -16.6, -16.3, -16.0], "PBE0-D3(BJ)": [-15.3, -15.2, -15.1, -15.0], "r²SCAN-D4": [-14.9, -14.9, -14.8, -14.8], "CCSD(T)": [-16.9, -16.5, -16.2, -15.9], "range": [2.2, 1.7, 1.5, 1.2]}, "ωB97M-V_log10_chance_per_collision": [-6.9, -6.7, -6.5, -6.3], "ωB97M-V_limited_at_300_°C_by": "a saddle", "ωB97M-V_tunnelling_factor_at_the_highest_saddle": [1.4, 1.3, 1.2, 1.1]}, "run_times": ["search over shapes, conformers and spins, with the learned potential OrbMol-v2, 4 runs (2 to 14 atoms): 10 to 61 s each on 4 vCPUs (AMD EPYC, Intel Xeon).", "ωB97X-D3(BJ) relaxations and vibrations, and single points in four functionals, in PySCF, 3 runs (2 to 12 atoms): 8 to 291 s each on 4 vCPUs (AMD EPYC).", "ωB97X-D3(BJ) relaxations and vibrations, and single points in four functionals, in PySCF (14 atoms): 486 s on 8 vCPUs (Intel Xeon).", "search for a reaction's path, with the learned potential OrbMol-v2, 2 runs (16 atoms): 348 to 382 s each on 16 vCPUs (AMD EPYC).", "ωB97X-D3(BJ) saddle search and vibrations, and single points in four functionals, in PySCF (16 atoms): 1,051 s on 8 vCPUs (Intel Xeon).", "ωB97X-D3(BJ) relaxation of a complex, its vibrations, and single points in four functionals, in PySCF (16 atoms): 994 s on 8 vCPUs (AMD EPYC).", "CCSD(T) in a triple-zeta basis, and MP2 in that and a quadruple-zeta one, in PySCF (16 atoms): 2,701 s on 32 vCPUs (Intel Xeon).", "CCSD(T) in a triple-zeta basis, and MP2 in that and a quadruple-zeta one, in PySCF, 2 runs (2 to 4 atoms): 4 to 63 s each on 4 vCPUs (AMD EPYC).", "CCSD(T) in a triple-zeta basis, and MP2 in that and a quadruple-zeta one, in PySCF (12 atoms): 357 s on 8 vCPUs (AMD EPYC).", "CCSD(T) in a triple-zeta basis, and MP2 in that and a quadruple-zeta one, in PySCF (14 atoms): 1,377 s on 16 vCPUs (AMD EPYC)."]}